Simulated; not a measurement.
{"series": "Reactions of SiCl(CH3)3 in the gas: exchange at Si–CH3", "what_changes": "the other molecule", "about": "These values are gathered from the members' own records, and the series may have further members that aren't given here. A pair of members is compared in the methods that have both. The methods disagree on it if two put it in opposite orders, each by more than any stated margin, and it's otherwise too close to tell if one is within that margin. Signs are counted likewise. A percentage is null where the mean size is within the margin. Agreement between methods doesn't show that they're right.", "quantities": [{"quantity": "the reaction's enthalpy at 298 K, in kJ/mol", "methods_and_checks": ["Single points in def2-TZVPD in PySCF, on ωB97X-D3(BJ) structures (or in a few cases ωB97X-V's) that the learned potential OrbMol-v2 proposed, with harmonic thermal terms. Each is one reaction of free molecules in the gas, which was listed by rule, and the pair may react faster in another way. Against measurements on small molecules, ωB97M-V missed three of our five marks. Its reaction enthalpies are off by 7 kJ/mol on average (8%) in 27 cases with no transition metal, which passed, and by 20 (24%) in 14 with one, which missed. Its 16 rates of abstraction are off threefold on average, which passed. Its 12 other rates are off twentyfold, and their changes between like cases by 106%, which missed. The worst are its only two of transition metals: Ti(NMe2)4 with NH3 is ten million times too slow, for no known reason, and Fe(CO)4 with H2, which changes spin, 20,000 times too fast. Its 20 activation energies are off by 7 kJ/mol (42%), which missed. In that order CCSD(T), which lacks that Ti case, is off by 6%, 16%, elevenfold, eightfold and 21%. Four more cases have no calculated rate. Nearly all the rates are of silanes and germanes, and none is of Mo, W, Ru, Rh or Ir, nor of an exchange between centres, a silylation, an addition to an oxo or a transfer of O."], "members": [{"member": "SiCl(CH3)3 + AlCl3 → SiCl2(CH3)2 + Al(CH3)Cl2", "ωB97M-V": 37.5, "PW6B95-D3(BJ)": 37.4, "PBE0-D3(BJ)": 37.4, "r²SCAN-D4": 39.6}, {"member": "SiCl(CH3)3 + AlH3 → SiHCl(CH3)2 + AlH2(CH3)", "ωB97M-V": 8.8, "PW6B95-D3(BJ)": 6.2, "PBE0-D3(BJ)": 7.8, "r²SCAN-D4": 6.4}, {"member": "SiCl(CH3)3 + BH3 → SiHCl(CH3)2 + BH2CH3", "ωB97M-V": -2.9, "PW6B95-D3(BJ)": -6.6, "PBE0-D3(BJ)": -6.3, "r²SCAN-D4": -6.2}, {"member": "SiCl(CH3)3 + CH3C(O)OH → SiCl(CH3)2(OC(CH3)(O)) + CH4", "ωB97M-V": -100.1, "PW6B95-D3(BJ)": -101.2, "PBE0-D3(BJ)": -91.6, "r²SCAN-D4": -101.1}, {"member": "SiCl(CH3)3 + CH3CH2OH → SiCl(CH3)2(OCH2CH3) + CH4", "ωB97M-V": -112.5, "PW6B95-D3(BJ)": -113.9, "PBE0-D3(BJ)": -105.1, "r²SCAN-D4": -114.9}, {"member": "SiCl(CH3)3 + CH3OH → SiCl(CH3)2(OCH3) + CH4", "ωB97M-V": -111.9, "PW6B95-D3(BJ)": -113.1, "PBE0-D3(BJ)": -104.3, "r²SCAN-D4": -114.4}, {"member": "SiCl(CH3)3 + CH3SH → SiCl(CH3)2(SCH3) + CH4", "ωB97M-V": -58.6, "PW6B95-D3(BJ)": -64.2, "PBE0-D3(BJ)": -62.8, "r²SCAN-D4": -63.5}, {"member": "SiCl(CH3)3 + GeH4 → SiHCl(CH3)2 + GeH3CH3", "ωB97M-V": 26.3, "PW6B95-D3(BJ)": 23.8, "PBE0-D3(BJ)": 25.2, "r²SCAN-D4": 26.6}, {"member": "SiCl(CH3)3 + HBr → SiBrCl(CH3)2 + CH4", "ωB97M-V": -93.8, "PW6B95-D3(BJ)": -98.6, "PBE0-D3(BJ)": -95.3, "r²SCAN-D4": -97.2}, {"member": "SiCl(CH3)3 + HCOOH → SiCl(CH3)2(OCHO) + CH4", "ωB97M-V": -98.3, "PW6B95-D3(BJ)": -99.6, "PBE0-D3(BJ)": -90.1, "r²SCAN-D4": -99.5}, {"member": "SiCl(CH3)3 + HCl → SiCl2(CH3)2 + CH4", "ωB97M-V": -99.7, "PW6B95-D3(BJ)": -103.8, "PBE0-D3(BJ)": -99.1, "r²SCAN-D4": -103.5}, {"member": "SiCl(CH3)3 + HI → SiClI(CH3)2 + CH4", "ωB97M-V": -79.0, "PW6B95-D3(BJ)": -85.9, "PBE0-D3(BJ)": -84.3, "r²SCAN-D4": -83.2}, {"member": "SiCl(CH3)3 + N2H4 → SiCl(CH3)2(NHNH2) + CH4", "ωB97M-V": -65.6, "PW6B95-D3(BJ)": -66.7, "PBE0-D3(BJ)": -62.1, "r²SCAN-D4": -68.0}, {"member": "SiCl(CH3)3 + PH3 → CH3SiCl(CH3)PH2 + CH4", "ωB97M-V": -11.6, "PW6B95-D3(BJ)": -19.1, "PBE0-D3(BJ)": -21.4, "r²SCAN-D4": -19.1}, {"member": "SiCl(CH3)3 + Si2H6 → CH3SiCl(CH3)SiH3 + SiH3CH3", "ωB97M-V": 15.8, "PW6B95-D3(BJ)": 13.8, "PBE0-D3(BJ)": 14.4, "r²SCAN-D4": 15.9}, {"member": "SiCl(CH3)3 + Si2H6 → SiHCl(CH3)2 + CH3SiH2SiH3", "ωB97M-V": 14.0, "PW6B95-D3(BJ)": 12.0, "PBE0-D3(BJ)": 12.6, "r²SCAN-D4": 13.5}, {"member": "SiCl(CH3)3 + SiCl(CH3)3 → SiCl2(CH3)2 + Si(CH3)4", "note": "Its own record has doubts.", "ωB97M-V": 14.3, "PW6B95-D3(BJ)": 14.1, "PBE0-D3(BJ)": 14.3, "r²SCAN-D4": 14.0}, {"member": "SiCl(CH3)3 + SiH2Cl2 → SiCl2(CH3)2 + SiH2ClCH3", "ωB97M-V": -12.6, "PW6B95-D3(BJ)": -12.7, "PBE0-D3(BJ)": -12.9, "r²SCAN-D4": -12.9}, {"member": "SiCl(CH3)3 + SiH3N(CH3)2 → SiCl(CH3)2(N(CH3)2) + SiH3CH3", "ωB97M-V": -16.0, "PW6B95-D3(BJ)": -15.4, "PBE0-D3(BJ)": -15.1, "r²SCAN-D4": -15.8}, {"member": "SiCl(CH3)3 + SiH4 → CH3SiCl(CH3)SiH3 + CH4", "ωB97M-V": 17.4, "PW6B95-D3(BJ)": 6.0, "PBE0-D3(BJ)": 2.3, "r²SCAN-D4": 7.7}, {"member": "SiCl(CH3)3 + Zn(C2H5)2 → SiCl(CH2CH3)(CH3)2 + Zn(C2H5)(CH3)", "ωB97M-V": -11.3, "PW6B95-D3(BJ)": -10.1, "PBE0-D3(BJ)": -10.2, "r²SCAN-D4": -9.2}], "agreement": {"margin": 4.0, "all methods": {"on_each_member's_sign": {"agree": 19, "disagree": 0, "too_close_to_tell": 2}, "on_each_pair's_order": {"agree": 189, "disagree": 3, "too_close_to_tell": 18}}, "PW6B95-D3(BJ) against ωB97M-V": {"on_each_member's_sign": {"agree": 20, "disagree": 0, "too_close_to_tell": 1}, "on_each_pair's_order": {"agree": 190, "disagree": 0, "too_close_to_tell": 20}, "mean_difference": -2.75, "mean_absolute_difference_as_percent_of_the_mean_size": 6.1, "mean_absolute_difference_in_changes_between_members_as_percent_of_their_mean_size": 5.5}, "PBE0-D3(BJ) against ωB97M-V": {"on_each_member's_sign": {"agree": 19, "disagree": 0, "too_close_to_tell": 2}, "on_each_pair's_order": {"agree": 189, "disagree": 3, "too_close_to_tell": 18}, "mean_difference": -0.324, "mean_absolute_difference_as_percent_of_the_mean_size": 8.2, "mean_absolute_difference_in_changes_between_members_as_percent_of_their_mean_size": 10.3}, "r²SCAN-D4 against ωB97M-V": {"on_each_member's_sign": {"agree": 20, "disagree": 0, "too_close_to_tell": 1}, "on_each_pair's_order": {"agree": 191, "disagree": 0, "too_close_to_tell": 19}, "mean_difference": -2.14, "mean_absolute_difference_as_percent_of_the_mean_size": 5.4, "mean_absolute_difference_in_changes_between_members_as_percent_of_their_mean_size": 5.3}}}, {"quantity": "the enthalpy of the fastest path's highest saddle over the free reactants at 298 K, in kJ/mol", "methods_and_checks": ["Single points in def2-TZVPD in PySCF, on ωB97X-D3(BJ) structures (or in a few cases ωB97X-V's) that the learned potential OrbMol-v2 proposed, with harmonic thermal terms. Each is one reaction of free molecules in the gas, which was listed by rule, and the pair may react faster in another way. Against measurements on small molecules, ωB97M-V missed three of our five marks. Its reaction enthalpies are off by 7 kJ/mol on average (8%) in 27 cases with no transition metal, which passed, and by 20 (24%) in 14 with one, which missed. Its 16 rates of abstraction are off threefold on average, which passed. Its 12 other rates are off twentyfold, and their changes between like cases by 106%, which missed. The worst are its only two of transition metals: Ti(NMe2)4 with NH3 is ten million times too slow, for no known reason, and Fe(CO)4 with H2, which changes spin, 20,000 times too fast. Its 20 activation energies are off by 7 kJ/mol (42%), which missed. In that order CCSD(T), which lacks that Ti case, is off by 6%, 16%, elevenfold, eightfold and 21%. Four more cases have no calculated rate. Nearly all the rates are of silanes and germanes, and none is of Mo, W, Ru, Rh or Ir, nor of an exchange between centres, a silylation, an addition to an oxo or a transfer of O."], "members": [{"member": "SiCl(CH3)3 + AlCl3 → SiCl2(CH3)2 + Al(CH3)Cl2", "ωB97M-V": 124.6, "PW6B95-D3(BJ)": 116.1, "PBE0-D3(BJ)": 118.4, "r²SCAN-D4": 123.1}, {"member": "SiCl(CH3)3 + AlH3 → SiHCl(CH3)2 + AlH2(CH3)", "ωB97M-V": 94.0, "PW6B95-D3(BJ)": 81.4, "PBE0-D3(BJ)": 78.9, "r²SCAN-D4": 76.7}, {"member": "SiCl(CH3)3 + BH3 → SiHCl(CH3)2 + BH2CH3", "ωB97M-V": 50.7, "PW6B95-D3(BJ)": 38.5, "PBE0-D3(BJ)": 29.5, "r²SCAN-D4": 34.3}, {"member": "SiCl(CH3)3 + CH3C(O)OH → SiCl(CH3)2(OC(CH3)(O)) + CH4", "ωB97M-V": 142.2, "PW6B95-D3(BJ)": 140.7, "PBE0-D3(BJ)": 135.3, "r²SCAN-D4": 127.0}, {"member": "SiCl(CH3)3 + CH3CH2OH → SiCl(CH3)2(OCH2CH3) + CH4", "ωB97M-V": 152.8, "PW6B95-D3(BJ)": 153.8, "PBE0-D3(BJ)": 149.3, "r²SCAN-D4": 143.9}, {"member": "SiCl(CH3)3 + CH3OH → SiCl(CH3)2(OCH3) + CH4", "ωB97M-V": 154.9, "PW6B95-D3(BJ)": 156.1, "PBE0-D3(BJ)": 151.1, "r²SCAN-D4": 145.4}, {"member": "SiCl(CH3)3 + CH3SH → SiCl(CH3)2(SCH3) + CH4", "ωB97M-V": 213.5, "PW6B95-D3(BJ)": 203.4, "PBE0-D3(BJ)": 191.8, "r²SCAN-D4": 191.4}, {"member": "SiCl(CH3)3 + GeH4 → SiHCl(CH3)2 + GeH3CH3", "ωB97M-V": 314.3, "PW6B95-D3(BJ)": 301.7, "PBE0-D3(BJ)": 299.2, "r²SCAN-D4": 305.6}, {"member": "SiCl(CH3)3 + HBr → SiBrCl(CH3)2 + CH4", "ωB97M-V": 142.3, "PW6B95-D3(BJ)": 135.5, "PBE0-D3(BJ)": 127.5, "r²SCAN-D4": 127.8}, {"member": "SiCl(CH3)3 + HCOOH → SiCl(CH3)2(OCHO) + CH4", "ωB97M-V": 147.8, "PW6B95-D3(BJ)": 146.0, "PBE0-D3(BJ)": 140.7, "r²SCAN-D4": 132.2}, {"member": "SiCl(CH3)3 + HCl → SiCl2(CH3)2 + CH4", "ωB97M-V": 150.0, "PW6B95-D3(BJ)": 144.1, "PBE0-D3(BJ)": 136.6, "r²SCAN-D4": 134.5}, {"member": "SiCl(CH3)3 + HI → SiClI(CH3)2 + CH4", "ωB97M-V": 145.7, "PW6B95-D3(BJ)": 137.4, "PBE0-D3(BJ)": 128.0, "r²SCAN-D4": 131.2}, {"member": "SiCl(CH3)3 + N2H4 → SiCl(CH3)2(NHNH2) + CH4", "ωB97M-V": 213.0, "PW6B95-D3(BJ)": 211.7, "PBE0-D3(BJ)": 202.0, "r²SCAN-D4": 196.8}, {"member": "SiCl(CH3)3 + PH3 → CH3SiCl(CH3)PH2 + CH4", "ωB97M-V": 275.0, "PW6B95-D3(BJ)": 262.2, "PBE0-D3(BJ)": 247.1, "r²SCAN-D4": 249.7}, {"member": "SiCl(CH3)3 + Si2H6 → CH3SiCl(CH3)SiH3 + SiH3CH3", "ωB97M-V": 333.1, "PW6B95-D3(BJ)": 310.4, "PBE0-D3(BJ)": 311.4, "r²SCAN-D4": 320.0}, {"member": "SiCl(CH3)3 + Si2H6 → SiHCl(CH3)2 + CH3SiH2SiH3", "ωB97M-V": 277.4, "PW6B95-D3(BJ)": 263.7, "PBE0-D3(BJ)": 259.3, "r²SCAN-D4": 267.7}, {"member": "SiCl(CH3)3 + SiCl(CH3)3 → SiCl2(CH3)2 + Si(CH3)4", "note": "Its own record has doubts.", "ωB97M-V": 224.0, "PW6B95-D3(BJ)": 222.2, "PBE0-D3(BJ)": 216.2, "r²SCAN-D4": 219.4}, {"member": "SiCl(CH3)3 + SiH2Cl2 → SiCl2(CH3)2 + SiH2ClCH3", "ωB97M-V": 226.3, "PW6B95-D3(BJ)": 216.6, "PBE0-D3(BJ)": 216.9, "r²SCAN-D4": 227.1}, {"member": "SiCl(CH3)3 + SiH3N(CH3)2 → SiCl(CH3)2(N(CH3)2) + SiH3CH3", "ωB97M-V": 167.6, "PW6B95-D3(BJ)": 166.3, "PBE0-D3(BJ)": 166.8, "r²SCAN-D4": 172.9}, {"member": "SiCl(CH3)3 + SiH4 → CH3SiCl(CH3)SiH3 + CH4", "ωB97M-V": 315.6, "PW6B95-D3(BJ)": 298.8, "PBE0-D3(BJ)": 284.6, "r²SCAN-D4": 286.7}], "agreement": {"margin": 4.0, "all methods": {"on_each_member's_sign": {"agree": 20, "disagree": 0}, "on_each_pair's_order": {"agree": 176, "disagree": 2, "too_close_to_tell": 12}}, "PW6B95-D3(BJ) against ωB97M-V": {"on_each_member's_sign": {"agree": 20, "disagree": 0}, "on_each_pair's_order": {"agree": 178, "disagree": 0, "too_close_to_tell": 12}, "mean_difference": -7.91, "mean_absolute_difference_as_percent_of_the_mean_size": 4.2, "mean_absolute_difference_in_changes_between_members_as_percent_of_their_mean_size": 8.3}, "PBE0-D3(BJ) against ωB97M-V": {"on_each_member's_sign": {"agree": 20, "disagree": 0}, "on_each_pair's_order": {"agree": 178, "disagree": 0, "too_close_to_tell": 12}, "mean_difference": -13.7, "mean_absolute_difference_as_percent_of_the_mean_size": 7.1, "mean_absolute_difference_in_changes_between_members_as_percent_of_their_mean_size": 10.8}, "r²SCAN-D4 against ωB97M-V": {"on_each_member's_sign": {"agree": 20, "disagree": 0}, "on_each_pair's_order": {"agree": 177, "disagree": 0, "too_close_to_tell": 13}, "mean_difference": -12.6, "mean_absolute_difference_as_percent_of_the_mean_size": 6.8, "mean_absolute_difference_in_changes_between_members_as_percent_of_their_mean_size": 10.6}}}]}